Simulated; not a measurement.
{"formula": "Tl3AtCl2", "space_group": "C2/c", "property": "orbital make-up of the electronic states", "method": {"name": "r²SCAN+rVV10, with Löwdin's projections of the states", "program": "our DFT code", "known_error": "In our tests on 61 crystals, our DFT code and VASP agreed within 0.05 eV on a centre and 1 point on a share nine times in ten, but another choice of orbitals often changes a share by 10 to 60% of itself, and typically moves a centre by 0.1 eV, or by 0.3 for an early metal's d and 0.7 for a metal's p."}, "notes": ["Our DFT code projects the states on free atoms' orbitals, made orthogonal by Löwdin's method, and our own script averages over energy, so counts and shares are approximate.", "A shell's centre is the mean energy of the middle 80% of its filled states, over all its element's atoms, and its marks are the means around their 10% and 90% points. Its count includes its share of the bonds, so a formally empty shell has one too.", "Energies are from the valence-band top, and states are counted down to −17 eV. A shell may have gaps between its marks, so its centre is a mean and needn't be a level. Weight in a distant band can pull a mark far out, and the centre too.", "The shares of the highest filled and the lowest empty state are means over any states that are degenerate with them. Those within 0.3 eV can differ, since a flatter band nearby can outweigh that state.", "The rest of the states lies in shells that aren't named, such as most elements' outer s, or in no orbital, as between the atoms.", "These states are calculated without spin–orbit coupling, which would split At 6p and Tl 6p.", "The remaining notes are on the crystal's structure and ground state.", "The crystal's structure is within 0.1 Å of space group Immm.", "Nearly all the compounds of At from which the hull is built are copies of like elements' compounds, so a missing competing phase is likelier than usual.", "Spin–orbit coupling, left out unless a result names it, is strong in At. In our r²SCAN tests it raised four astatides' formation energies by 0.2 eV per At atom, lowered KAtF₄'s by as much, and narrowed the astatides' gaps by up to 0.9 eV.", "Without spin–orbit coupling, the gap in r²SCAN+rVV10 of a halide of Tl or Pb is typically about 10% too narrow.", "With spin–orbit coupling a gap in r²SCAN+rVV10 is usually too narrow, so it needn't be nearer the real one than the gap without."], "values": {"filled_shells": {"Tl 6s": {"electrons_per_atom": 1.9, "centre_eV": -4.43, "lower_mark_eV": -5.6, "upper_mark_eV": -1.1}, "Tl 6p": {"electrons_per_atom": 0.8, "centre_eV": null, "lower_mark_eV": null, "upper_mark_eV": -1.4}, "At 6p": {"electrons_per_atom": 5.1, "centre_eV": -1.8, "lower_mark_eV": -4.2, "upper_mark_eV": -0.7}, "Cl 3p": {"electrons_per_atom": 5.5, "centre_eV": -2.77, "lower_mark_eV": -4.4, "upper_mark_eV": -1.7}}, "shares_within_0.3_eV_of_the_valence_band_top_percent": {"At 6p": 57, "Tl 6s": 30, "Cl 3p": 9, "Tl 6p": 3, "the rest": 1}, "shares_within_0.3_eV_of_the_conduction_band_bottom_percent": {"Tl 6p": 82, "Cl 3p": 2, "Tl 6s": 2, "At 6p": 1, "the rest": 14}, "shares_of_the_highest_filled_state_percent": {"At 6p": 57, "Tl 6s": 31, "Cl 3p": 11, "the rest": 1}, "shares_of_the_lowest_empty_state_percent": {"Tl 6p": 84, "Tl 6s": 1, "the rest": 15}}, "structure": {"cell": {"a": 14.551, "b": 6.702, "c": 9.397, "beta": 108.83}, "sites": [["Tl", "4e", 0, 0.0006, 0.25], ["Tl", "8f", 0.19, 0.5007, 0.595], ["At", "4e", 0, 0.5007, 0.25], ["Cl", "8f", 0.1601, 0.0015, 0.5801]], "relaxed_in": "r²SCAN+rVV10", "starting_structure": "a guess, made by putting other elements into another crystal's structure, with its cell estimated from like compounds, by learned potentials and a fit to DFT's volumes"}, "ground_state": {"method": "r²SCAN+rVV10", "program": "our DFT code", "energy_above_hull_meV_per_atom": 59, "magnetic_order": "none"}, "notes_on_the_results": {"notes": ["Part of Tl 6p lies far down, among the s bands, which pull its lower mark down to −14.8 eV, and can pull its centre too, which comes out at −4.44 eV, so neither is given as a value."]}, "run_times": {"this_property": ["Our DFT code, r²SCAN+rVV10 single point with density of states (12 atoms, 48 k-points, 567-point k-mesh for the density of states): 69 s on 16 vCPUs (Intel Xeon)."]}}